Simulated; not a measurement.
{"series": "Diffusion of Sc along the Σ5 (210)[001] symmetric tilt boundary of metals", "what_changes": "the host", "about": "These values are gathered from the members' own records, and the series may have further members that aren't given here. A pair of members is compared in the methods that have both. The methods disagree on it if two put it in opposite orders, each by more than any stated margin, and it's otherwise too close to tell if one is within that margin. Signs are counted likewise. A percentage is null where the mean size is within the margin. Agreement between methods doesn't show that they're right.", "quantities": [{"quantity": "activation energy in the easiest direction, in eV", "methods_and_checks": ["r²SCAN forms and saddles in the DFT code, from a learned potential's search, with the other methods as single points on those structures, scaled to their own lattices. They're at 0 K, with one defect in a small periodic cell. Each activation energy counts from the lowest state in its own cell, so a boundary that binds the mover can have a higher one than the crystal and still carry more. H, B, C, N and O were made to travel only as interstitials. This sort missed its lab check, of activation energies in metals. Differences between guests in one metal were off by 0.41 eV, or 148% of their measured size. Differences between metals' self-diffusion were off by 0.50 eV, or 54% of their measured size. Most guests' measurements are of the triple product, which includes segregation, and were compared with the route's top over the guest in the perfect crystal. The median of three of our higher-energy boundaries stood for a polycrystal. Each was taken in its easiest direction, though a real polycrystal needs the harder ones too."], "agreement": {"margin": 0.05, "all methods": {"on_each_pair's_order": {"agree": 5, "disagree": 0, "too_close_to_tell": 1}}, "PBEsol against r²SCAN": {"on_each_pair's_order": {"agree": 5, "disagree": 0, "too_close_to_tell": 1}, "mean_difference": 0.122, "mean_absolute_difference_as_percent_of_the_mean_size": 5.1}, "RPBE against r²SCAN": {"on_each_pair's_order": {"agree": 6, "disagree": 0}, "mean_difference": -0.202, "mean_absolute_difference_as_percent_of_the_mean_size": 8.1}}}, {"quantity": "segregation energy of the lowest state, in eV (negative where it's bound)", "methods_and_checks": ["r²SCAN forms and saddles in the DFT code, from a learned potential's search, with the other methods as single points on those structures, scaled to their own lattices. They're at 0 K, with one defect in a small periodic cell. Each activation energy counts from the lowest state in its own cell, so a boundary that binds the mover can have a higher one than the crystal and still carry more. H, B, C, N and O were made to travel only as interstitials. This sort missed its lab check, of activation energies in metals. Differences between guests in one metal were off by 0.41 eV, or 148% of their measured size. Differences between metals' self-diffusion were off by 0.50 eV, or 54% of their measured size. Most guests' measurements are of the triple product, which includes segregation, and were compared with the route's top over the guest in the perfect crystal. The median of three of our higher-energy boundaries stood for a polycrystal. Each was taken in its easiest direction, though a real polycrystal needs the harder ones too."], "agreement": {"margin": 0.05, "all methods": {"on_each_pair's_order": {"agree": 5, "disagree": 1}}, "PBEsol against r²SCAN": {"on_each_pair's_order": {"agree": 5, "disagree": 1}, "mean_difference": 0.0, "mean_absolute_difference_as_percent_of_the_mean_size": 8.2}, "RPBE against r²SCAN": {"on_each_pair's_order": {"agree": 5, "disagree": 0, "too_close_to_tell": 1}, "mean_difference": 0.06, "mean_absolute_difference_as_percent_of_the_mean_size": 10.0}}}, {"quantity": "activation energy in the easiest direction less the perfect crystal's, in eV"}, {"quantity": "activation energy of that mover's dilute flux in the easiest direction less the perfect crystal's, in eV (with the segregation energy counted)"}]}